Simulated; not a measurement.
{"film": "amorphous In–Ga oxide (In:Ga = 1:5)", "defect": "one added F", "series": "Added F atoms in amorphous In–Ga oxide (In:Ga = 1:5), from site to site", "method": "Plane-wave PAW DFT in our DFT code, at the one k-point (¼, ¼, ¼) and at the film's own fixed lattice. r²SCAN found the structures, with the middle of a smooth cutoff at 330 eV in the searches and then at 540 eV. HSE06, DD-PBE0 and HISS are single points at those structures, at 510 eV. DD-PBE0 has 1/ε∞ = 0.298 of exact exchange, by the film's calculated ε∞, and HISS is a double range-separated hybrid. An even number of electrons was relaxed without spin, and then tested for a lower magnetic state in r²SCAN, but not in the hybrids. \"HSE06, relaxed\" is no single point, but has each structure converged again in HSE06. At each charge DFT relaxed starting structures about the site. Where a first round of those gave a form of the wanted sort, with an even number of electrons, a learned potential proposed more. The lowest form of that sort was taken, which needn't be the lowest in the cell. Where hops were searched, it then settled, step by step, into any lower minimum that it reaches with its charge kept, either over less than 0.2 eV or, if that minimum is no hop away, by a way no higher than its lowest hop. The film wasn't annealed about it. Only the ion F⁻ was searched, between the film's atoms or in the place of an O that it pushes out. The first starts lay within about 3.5 Å of the chosen O, and were followed wherever they relaxed to. A hop moves the defect by over 1.5 Å, or changes which anions are bonded to each other. It keeps its charge all the way, and in r²SCAN has a barrier back of at least 0.15 eV. Ways on which the charge leaves for a band weren't aimed at, and don't count. A move of under 2.5 Å counts only if the ion both loses a metal and gains one. Changing places with an O was hardly searched. A hop may only cross the void that it's in, and leaving that can take several times as much, so the lowest doesn't show how mobile it is. A hop's barrier is r²SCAN's highest saddle over the start, with no zero-point energy or correction for images. Where it has several, those within 0.1 eV of that one were tested too, and some lower ones, as where its prefactor is large. Its rate adds the waiting time over any of them that lengthens the wait by a quarter or more in some method. An untested one may still be the slowest. A rate is along that one way, and counts no time in any minimum but the start. A hop's end may fall further. A single hop may be undone, so these aren't the activation energies of diffusion. Climbing-image nudged elastic bands (NEBs) ran towards the likeliest neighbouring minima. A saddle was sought at each hump, and any that converged was relaxed down both sides, until saddles, or NEBs with no hump, joined the two ends, or a few rounds had run. The lowest hops found are given, with each sort of end in turn. Rates are from harmonic transition-state theory with quantum modes and no thermal expansion, times Skodje and Truhlar's tunnelling factor for a parabolic barrier. A prefactor is one saddle's rate divided by exp(−barrier/kT), so it includes the zero-point energy, which the barrier leaves out. Every method's rate has r²SCAN's prefactor, in which any other mode within 15 cm⁻¹ of zero counts as 15. The modes are the whole cell's, at the lower cutoff. Structures and charges are r²SCAN's. A way that was still unjoined after a few rounds of NEBs was dropped, unless those put it under every joined hop, in which case more were run. In, Ga and Zn count as bonded to O, F or N within 2.65, 2.35 and 2.5 Å, and to Cl within 0.35 more. Two anions are bonded within 2.1 Å, or 2.3 with Cl. A metal's count of O leaves out an added O₂. Its bond to O is broken or made if it passes that length by 0.15 Å on both sides.", "film's_making": "The film is modelled by 8 cubic, periodic and stoichiometric cells of 180 atoms, with no surface and no hydrogen of their own. A learned potential cooled each from a melt, at 10 K/ps from 1,900 to 700 K, at no pressure. r²SCAN relaxed the cells to zero pressure, though a cube keeps a shear stress of about 1 GPa, and aged them: it put a vacancy (neutral, and +2) or a proton at each O, or a hydride beside each metal atom, relaxed, undid that and relaxed again, and kept any form that was over 0.04 eV lower with no O–O or metal–metal bond. A wider search can still find lower ones. A sputtered or ALD film isn't made so, and its structure may differ.", "known_errors": "At 14 sites of seven such defects in two compositions, r²SCAN's search was repeated with about twice the starts and paths. Two, of F and Cl in an O's place, found lower starts and hadn't ended. Of the others' 14 lowest barriers, eight stayed within 0.05 eV, and six fell, by 3 to 23%, so a lower hop is often missed. Converged again in cells four times as large, in r²SCAN at the lower cutoff, 13 barriers moved by 0.06 eV (root mean square; 4% of their mean), and one of them by about 20%. Another, which moves 26 atoms, didn't converge there. At the same structures, 94 r²SCAN barriers, none of them O₂'s, differed in VASP by 0.05 eV (root mean square; 4% of their mean), and the oxide ion's by 9%. Against the RPA at the same structures, 131 barriers of F, Cl, N₂ and the oxide ion differed by 8% in r²SCAN, 4% in HSE06, 5% in DD-PBE0 and 14% in HISS (root mean squares, over their mean of 1.3 eV). These defects' prefactors weren't tested, and nor was the harmonic approximation.", "lab_check": "We know of no measured barrier or rate that is surely this defect's, so these values are unchecked.", "cell": {"atoms": "In12 Ga60 O108", "side_Å": 13.06, "film's_density_g/cm³": 5.5}, "site": "cell 3, site 95, an O that was chosen at random, apart from its cell's others", "charges": [{"charge": "−1", "start": {"it_is": "a fluoride ion", "its_anions": [{"atom": "F", "its_metals_(and_how_many_O_each_has)": "Ga at 1.98 Å (4 O), Ga at 2.04 Å (4 O)", "Bader_charge_e": -0.8}]}, "search": "21 relaxations at neighbouring places, 28 NEBs and 35 saddles, some of which may be the same", "hops": [{"hop": "F moves to another place", "its_move_Å": 2.96, "its_metals": {"kept": "Ga", "lost": "Ga", "gained": "Ga"}, "saddles_on_the_way": 1, "film's_change": {"furthest_move": "F by 2.95 Å", "move_over_0.5_Å": "1 F and 2 O"}, "saddle": {"its_unstable_mode_moves_most": "F", "its_anions": [{"atom": "F", "its_metals_(and_how_many_O_each_has)": "Ga at 1.84 Å (4 O)", "Bader_charge_e": -0.8}], "atoms_within_3.5_Å_of_the_moving_F_xyz": "F 0.00 0.00 0.00; Ga -0.22 0.92 -1.58; O 0.31 -2.12 1.23; O -1.74 1.70 -0.75; O -0.18 0.61 2.53; O 1.38 1.83 -1.33; O 0.19 -0.65 -2.58; Ga -0.90 -1.25 2.31; Ga 1.51 1.36 2.12; In -2.71 1.29 0.97; O -2.58 -0.58 1.95; O 0.57 3.01 1.39; Ga 2.01 -2.06 1.83; O -1.53 -2.89 -1.06; Ga 2.98 0.89 -1.48; Ga -0.94 -2.09 -2.60; O 2.54 -0.38 2.33", "imaginary_wavenumber_cm⁻¹": 102}, "end": {"it_is": "a fluoride ion", "its_anions": [{"atom": "F", "its_metals_(and_how_many_O_each_has)": "Ga at 2.01 Å (4 O), Ga at 2.04 Å (5 O)", "Bader_charge_e": -0.81}]}, "end_over_the_start_eV": {"r²SCAN": 0.34, "HSE06": 0.37, "DD-PBE0": 0.38, "HISS": 0.4, "HSE06, relaxed": 0.36}, "barrier_eV": {"r²SCAN": 0.69, "HSE06": 0.66, "DD-PBE0": 0.64, "HISS": 0.6, "HSE06, relaxed": 0.65}, "barrier's_range_across_methods": {"eV": 0.09, "percent_of_their_mean": 15}, "zero-point_change_eV": 0.02, "rates": {"100 °C": {"prefactor_THz": 1.6, "log10_of_the_rate_per_second": {"r²SCAN": 2.8, "HSE06": 3.3, "DD-PBE0": 3.5, "HISS": 4.1, "HSE06, relaxed": 3.5}, "range_in_decades": 1.3}, "250 °C": {"prefactor_THz": 1.8, "log10_of_the_rate_per_second": {"r²SCAN": 5.6, "HSE06": 5.9, "DD-PBE0": 6.1, "HISS": 6.5, "HSE06, relaxed": 6.0}, "range_in_decades": 0.9}, "400 °C": {"prefactor_THz": 1.9, "log10_of_the_rate_per_second": {"r²SCAN": 7.1, "HSE06": 7.3, "DD-PBE0": 7.5, "HISS": 7.8, "HSE06, relaxed": 7.4}, "range_in_decades": 0.7}}}, {"hop": "F moves to another place", "its_move_Å": 2.13, "its_metals": {"kept": "none", "lost": "Ga2", "gained": "Ga"}, "saddles_on_the_way": 1, "film's_change": {"furthest_move": "F by 2.13 Å", "move_over_0.5_Å": "1 F, 1 Ga and 1 O", "bonds_broken": "1 Ga–O", "bonds_made": "1 Ga–O"}, "saddle": {"its_unstable_mode_moves_most": "F", "its_anions": [{"atom": "F", "its_metals_(and_how_many_O_each_has)": "Ga at 1.93 Å (4 O)", "Bader_charge_e": -0.82}], "atoms_within_3.5_Å_of_the_moving_F_xyz": "F 0.00 0.00 0.00; Ga 1.15 -1.20 -0.99; Ga 1.93 1.66 -0.26; O 0.77 -2.45 0.30; O -1.84 1.29 -1.30; O 0.59 2.46 0.74; O 2.53 0.03 -0.81; O -0.02 -1.18 -2.44; Ga -2.74 -0.30 -0.35; Ga -0.61 2.82 -0.79; Ga -1.25 0.16 -2.81; O 1.05 2.34 -1.73; In -0.60 1.98 2.32; O -2.48 1.52 1.53; O -2.41 -1.45 -1.78; O -0.41 0.13 3.35", "imaginary_wavenumber_cm⁻¹": 85}, "end": {"it_is": "a fluoride ion", "its_anions": [{"atom": "F", "its_metals_(and_how_many_O_each_has)": "Ga at 1.81 Å (3 O)", "Bader_charge_e": -0.78}]}, "end_over_the_start_eV": {"r²SCAN": 0.37, "HSE06": 0.35, "DD-PBE0": 0.35, "HISS": 0.36, "HSE06, relaxed": 0.36}, "barrier_eV": {"r²SCAN": 0.95, "HSE06": 0.97, "DD-PBE0": 1.02, "HISS": 1.16, "HSE06, relaxed": 0.97}, "barrier's_range_across_methods": {"eV": 0.21, "percent_of_their_mean": 21}, "zero-point_change_eV": -0.04, "rates": {"100 °C": {"prefactor_THz": 47.0, "log10_of_the_rate_per_second": {"r²SCAN": 0.9, "HSE06": 0.5, "DD-PBE0": -0.1, "HISS": -2.0, "HSE06, relaxed": 0.5}, "range_in_decades": 2.8}, "250 °C": {"prefactor_THz": 42.0, "log10_of_the_rate_per_second": {"r²SCAN": 4.5, "HSE06": 4.2, "DD-PBE0": 3.8, "HISS": 2.5, "HSE06, relaxed": 4.3}, "range_in_decades": 2.0}, "400 °C": {"prefactor_THz": 41.0, "log10_of_the_rate_per_second": {"r²SCAN": 6.5, "HSE06": 6.3, "DD-PBE0": 6.0, "HISS": 4.9, "HSE06, relaxed": 6.3}, "range_in_decades": 1.6}}}], "barriers_of_the_other_hops_that_were_found,_in_r²SCAN_at_the_lower_cutoff_eV": [1.08, 2.12]}], "note_on_the_runs": "A run of rough relaxations has up to four, with the time of all and the steps of the longest.", "run_times": ["rough r²SCAN relaxations of a search, in our DFT code, 6 runs (181 atoms): 116 to 677 s each on 4 vCPUs (AMD EPYC, AMD EPYC 9755).", "rough r²SCAN bands, with their saddles and descents, in our DFT code, 28 runs (181 atoms): 250 to 3,138 s each on 4 vCPUs (AMD EPYC, AMD EPYC 9755, Intel Xeon).", "r²SCAN saddle search and single point, in our DFT code, 2 runs (181 atoms): 361 to 436 s each on 8 vCPUs (AMD EPYC 9755).", "single points in HSE06, DD-PBE0, HISS, with the search for lower states, in our DFT code, 4 runs (181 atoms): 40 to 54 s each on one H100.", "HSE06 saddle search and single point, in our DFT code, 2 runs (181 atoms): 31 to 76 s each on one H100.", "r²SCAN relaxation and single point, in our DFT code, 2 runs (181 atoms): 283 to 293 s each on 8 vCPUs (AMD EPYC 9755).", "HSE06 relaxation and single point, in our DFT code, 2 runs (181 atoms): 22 to 24 s each on one H100.", "the whole cell's rough r²SCAN force constants, by finite differences, in our DFT code, 3 runs (181 atoms): 226 to 252 s each on one H100."]}